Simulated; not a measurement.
{"property": "migration barrier, by several methods", "host": "GaAs", "host_structure": "zinc-blende", "defect": "interstitial Fe", "charge": 1, "unpaired_electrons": 3, "definition": "The highest point of the lowest path that was found on which the guest can travel without end in at least one direction, counted from the defect's lowest form (a form is a relaxed local minimum), at a fixed charge and spin. As for diffusion in equilibrium, the path needn't pass through that form, though a guest that starts there has to get out of it first. The guest may take a host atom's site while that atom stays beside it (within 3.3 Å for the lowest form, unless the path has a lower one, and about 4.7 Å on the way, or 0.3 Å more in the larger cell). It leaves out the energy to form the defect, and any trapping at others. That path is r²SCAN's, for travel in all three dimensions. A rough first look in r²SCAN tried the charges +2, +1 and 0. This one was taken as the lowest of those over part of the gap. It needn't be the stable one at a given Fermi level.", "in_every_method": "The structures are r²SCAN's, in fixed supercells on the host's r²SCAN lattice, and the other methods' values are at those. A method shares the doubts of those that it builds on. There is no zero-point, thermal or spin–orbit term, and the two functionals have no added dispersion term. The number of unpaired electrons is held. A charged cell has a uniform background, and no correction, which would nearly cancel in a barrier.", "check_against_measurements": "The measured barriers were of guests and vacancies, mostly in silicon, all under 2.1 eV, and none of a halogen. RPA+ and CCSD(T) came no nearer than r²SCAN. The search can miss a lower form or path, which no later method would mend, and a measured barrier can include trapping or be along a harder direction.", "methods": [{"method": "r²SCAN", "program": "dft", "how": "Plane-wave PAW DFT, on the host's r²SCAN lattice, with the supercell fixed and all atoms free. Forms were relaxed from many starts and joined by climbing-image elastic bands, in r²SCAN at 420 eV, in 64 sites with 2×2×2 k-points. The search then went on from its low forms and hops in 216 sites with one mean-value k-point. In all it took 110 relaxations and 41 bands in r²SCAN. r²SCAN's barrier is from single points on the deciding structures, at 520 eV with 2×2×2 k-points. Those runs were made earlier, and aren't among the times below.", "known_error": "It missed 20 measured barriers in covalent semiconductors by 0.11 eV on average (at worst 0.75 too low).", "doubts": ["Some of these results are doubtful; see the notes after them."], "barrier_eV": 0.39, "notes_on_the_results": {"doubts": ["The search reached its limit of time before it had tried every likely hop, so a lower path is likelier than usual."]}}, {"method": "HSE06", "program": "dft", "how": "r²SCAN's value, plus the change from r²SCAN to HSE06 in self-consistent single points, in 64 sites at 520 eV with 2×2×2 k-points.", "known_error": "It missed 20 measured barriers in covalent semiconductors by 0.14 eV on average (at worst 0.76 too low).", "barrier_eV": 0.47}, {"method": "RPA+ on r²SCAN's orbitals", "program": "dft", "how": "r²SCAN's value, plus the change from r²SCAN to exact exchange with random-phase correlation and a local short-range correction, evaluated once on r²SCAN's orbitals. That is for the whole cell of 64 sites at 500 eV, without the cores' correlation, at the one k-point (½, ½, 0).", "known_error": "It missed 19 measured barriers in covalent semiconductors by 0.11 eV on average (at worst 0.78 too low). Another k-point moved its change by up to 0.24 eV in a test with a small gap, and by 0.03 or less in four others.", "barrier_eV": 0.42, "each_run_with_its_scf": ["70.6 minutes on 60 vCPUs, with 34 GiB", "62.0 minutes on 60 vCPUs, with 34 GiB"]}, {"method": "RPA+ on HSE06's orbitals", "program": "dft", "how": "HSE06's value, plus the change from HSE06 to exact exchange with random-phase correlation and a local short-range correction, evaluated once on HSE06's orbitals. That is for the whole cell of 64 sites at 500 eV, without the cores' correlation, at the one k-point (½, ½, 0).", "known_error": "It missed 20 measured barriers in covalent semiconductors by 0.11 eV on average (at worst 0.77 too low). Other k-points moved its change by up to 0.05 eV in five hops in Si and Ge.", "barrier_eV": 0.45, "each_run_with_its_scf": ["80.9 minutes on 60 vCPUs, with 48 GiB", "80.5 minutes on 60 vCPUs, with 48 GiB"]}, {"method": "CCSD(T) embedded in RPA+", "program": "dft", "how": "The value in RPA+ on HSE06's orbitals, plus the change when coupled cluster with singles, doubles and perturbative triples replaces it for a region around the defect, in the same cell and at the same k-point. It keeps about 8 to 11 virtual natural orbitals for each occupied one, with an MP2 correction for more. The rest of the crystal stays in RPA+.", "known_error": "It missed 20 measured barriers in covalent semiconductors by 0.11 eV on average (at worst 0.73 too low). A larger region or more virtual orbitals moved it by up to 0.03 eV in five simple closed-shell hops.", "why_null": "It wasn't run, since a region of whole shells, with all the nearest neighbours of the atoms that change, would have over about 33 occupied orbitals, the limit that was set for these machines' memory.", "barrier_eV": null}], "structures": {"about": "r²SCAN's places in the smaller cell, in Å, of the atoms near the change, at the minimum and then at the saddle, where like atoms are paired by nearness. The saddle needn't lie beside the minimum, so the arrows needn't show a single hop, and an atom's periodic image may be nearer to the guest than the place that is shown.", "unit_cell_ang": [[5.667, 0.0, 0.0], [0.0, 5.667, 0.0], [0.0, 0.0, 5.667]], "supercell_ang": [[0.0, -11.334, 0.0], [-11.334, 0.0, 0.0], [0.0, 0.0, -11.334]], "atoms": ["Fe 0.00 0.00 0.00 → -0.43 0.45 -0.50", "As -2.64 0.00 0.00 → -2.74 0.00 0.03", "Ga -1.32 -1.54 -1.53 → -1.30 -1.58 -1.55", "Ga 1.58 1.44 -1.44 → 1.66 1.40 -1.46", "Ga -1.33 1.54 1.54 → -1.34 1.53 1.60", "As 0.12 2.85 0.02 → 0.11 2.87 0.03", "As 0.13 -0.02 -2.86 → 0.13 -0.02 -2.93", "Ga 1.58 -1.45 1.44 → 1.54 -1.40 1.40", "As 0.12 0.01 2.85 → 0.14 0.02 2.86", "As 0.13 -2.86 -0.01 → 0.15 -2.85 -0.02", "As 3.00 0.00 0.00 → 3.01 -0.01 0.00"]}, "run_times": ["r²SCAN single point, in the DFT code, 2 runs (65 atoms): 124 to 202 s each on 16 vCPUs (AMD EPYC).", "HSE06 single point, in the DFT code, 2 runs (65 atoms): 593 to 646 s each on 16 vCPUs (AMD EPYC).", "HSE06 single point, in the DFT code, 2 runs (65 atoms): 512 to 538 s each on 60 vCPUs (Intel Xeon).", "RPA+ single point on r²SCAN's orbitals, in the DFT code, 2 runs (65 atoms): 3,723 to 4,237 s each on 60 vCPUs (Intel Xeon).", "RPA+ single point on HSE06's orbitals, in the DFT code, 2 runs (65 atoms): 4,834 to 4,857 s each on 60 vCPUs (Intel Xeon)."]}